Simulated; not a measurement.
{"formula": "La3O2F5", "space_group": "Pnma", "property": "infrared spectrum", "method": {"name": "r²SCAN, from the harmonic vibrations at Γ and the Born charges", "program": "dft", "known_error": "In our tests of r²SCAN on 200 measured infrared and Raman lines of 41 crystals, half of the frequencies were within 1.6% and nine in ten within 7%, soft ones worst, but no intensity was compared with a measurement."}, "notes": ["By symmetry, the optical modes are 16Ag + 14B1g + 16B2g + 14B3g, seen in Raman spectra alone; 15B1u + 13B2u + 15B3u, seen in infrared spectra alone; and 14Au, seen in neither.", "Only a few kinds of bond are examined in naming a mode's motion, so it may also stretch others.", "The lines are at their harmonic, transverse frequencies, and a negative one is imaginary. Stability away from Γ wasn't calculated. Intensities are areas, averaged over directions and for a mole of the formula as it's written. A relative one has the largest as 100, and is null where symmetry forbids the line. Brackets give the direction of the field that is absorbed. Only the main shares of the kinetic energy are given.", "The remaining notes are on the crystal's structure and ground state.", "The gap of a halide in r²SCAN is typically 25 to 35% too narrow, by our tests."], "caution": "Some of these results are doubtful; see the notes after them.", "structure": {"cell": {"a": 5.9, "b": 17.924, "c": 5.836}, "sites": [["La", "4c", 0.2454, 0.25, 0.0372], ["La", "8d", 0.2081, 0.5951, 0.9685], ["O", "8d", 0.0128, 0.1664, 0.2843], ["F", "4c", 0.3431, 0.25, 0.6196], ["F", "8d", 0.0619, 0.0086, 0.2384], ["F", "8d", 0.1495, 0.1279, 0.8373]], "relaxed_in": "r²SCAN", "starting_structure": "a guess, made by putting other elements into another crystal's structure, and relaxing or resizing it with learned potentials"}, "values": {"infrared_active_lines": 43, "strongest_line_cm-1": 284, "its_intensity_km_per_mol": 442, "total_intensity_km_per_mol": 4990, "highest_polar_longitudinal_frequency_cm-1": 549, "lines": [{"frequency_cm-1": -10, "symmetry": "B2u (∥ b)", "relative_intensity": 22, "raman_active": false, "kinetic_energy": "F 85%"}, {"frequency_cm-1": 35, "symmetry": "Ag", "relative_intensity": null, "raman_active": true, "kinetic_energy": "La 79%"}, {"frequency_cm-1": 36, "symmetry": "Au", "relative_intensity": null, "raman_active": false, "kinetic_energy": "La 67%, F 33%"}, {"frequency_cm-1": 40, "symmetry": "B2g", "relative_intensity": null, "raman_active": true, "kinetic_energy": "La 78%"}, {"frequency_cm-1": 48, "symmetry": "B1g", "relative_intensity": null, "raman_active": true, "kinetic_energy": "F 70%, La 29%"}, {"frequency_cm-1": 60, "symmetry": "B1g", "relative_intensity": null, "raman_active": true, "kinetic_energy": "La 62%, F 33%"}, {"frequency_cm-1": 62, "symmetry": "B2u (∥ b)", "relative_intensity": 0, "raman_active": false, "kinetic_energy": "La 60%, F 38%"}, {"frequency_cm-1": 63, "symmetry": "B3g", "relative_intensity": null, "raman_active": true, "kinetic_energy": "La 72%, F 28%"}, {"frequency_cm-1": 72, "symmetry": "B3u (∥ a)", "relative_intensity": 3, "raman_active": false, "kinetic_energy": "F 92%"}, {"frequency_cm-1": 88, "symmetry": "B2u (∥ b)", "relative_intensity": 0, "raman_active": false, "kinetic_energy": "F 62%, La 37%"}, {"frequency_cm-1": 89, "symmetry": "B1u (∥ c)", "relative_intensity": 2, "raman_active": false, "kinetic_energy": "La 73%, F 26%"}, {"frequency_cm-1": 89, "symmetry": "Au", "relative_intensity": null, "raman_active": false, "kinetic_energy": "La 63%, F 31%"}, {"frequency_cm-1": 91, "symmetry": "B3g", "relative_intensity": null, "raman_active": true, "kinetic_energy": "La 61%, F 33%"}, {"frequency_cm-1": 94, "symmetry": "B2g", "relative_intensity": null, "raman_active": true, "kinetic_energy": "La 72%, F 27%"}, {"frequency_cm-1": 97, "symmetry": "Ag", "relative_intensity": null, "raman_active": true, "kinetic_energy": "F 56%, La 42%"}, {"frequency_cm-1": 97, "symmetry": "B3u (∥ a)", "relative_intensity": 0, "raman_active": false, "kinetic_energy": "La 81%, F 16%"}, {"frequency_cm-1": 108, "symmetry": "B1g", "relative_intensity": null, "raman_active": true, "kinetic_energy": "La 77%, F 16%"}, {"frequency_cm-1": 109, "symmetry": "B2g", "relative_intensity": null, "raman_active": true, "kinetic_energy": "La 65%, F 35%"}, {"frequency_cm-1": 112, "symmetry": "B3u (∥ a)", "relative_intensity": 2, "raman_active": false, "kinetic_energy": "La 80%, F 19%"}, {"frequency_cm-1": 112, "symmetry": "Ag", "relative_intensity": null, "raman_active": true, "kinetic_energy": "La 61%, F 38%"}, {"frequency_cm-1": 114, "symmetry": "B1u (∥ c)", "relative_intensity": 3, "raman_active": false, "kinetic_energy": "F 51%, La 48%"}, {"frequency_cm-1": 125, "symmetry": "B3u (∥ a)", "relative_intensity": 13, "raman_active": false, "kinetic_energy": "La 54%, F 45%"}, {"frequency_cm-1": 130, "symmetry": "Au", "relative_intensity": null, "raman_active": false, "kinetic_energy": "La 84%, F 16%"}, {"frequency_cm-1": 131, "symmetry": "B3g", "relative_intensity": null, "raman_active": true, "kinetic_energy": "La 80%, F 19%"}, {"frequency_cm-1": 131, "symmetry": "B1g", "relative_intensity": null, "raman_active": true, "kinetic_energy": "F 78%, La 19%"}, {"frequency_cm-1": 131, "symmetry": "B1u (∥ c)", "relative_intensity": 2, "raman_active": false, "kinetic_energy": "La 85%"}, {"frequency_cm-1": 134, "symmetry": "Ag", "relative_intensity": null, "raman_active": true, "kinetic_energy": "La 75%, F 24%"}, {"frequency_cm-1": 139, "symmetry": "B2g", "relative_intensity": null, "raman_active": true, "kinetic_energy": "La 80%, F 19%"}, {"frequency_cm-1": 140, "symmetry": "Au", "relative_intensity": null, "raman_active": false, "kinetic_energy": "F 70%, La 28%"}, {"frequency_cm-1": 142, "symmetry": "B1u (∥ c)", "relative_intensity": 10, "raman_active": false, "kinetic_energy": "F 54%, La 46%"}, {"frequency_cm-1": 142, "symmetry": "Ag", "relative_intensity": null, "raman_active": true, "kinetic_energy": "F 49%, La 49%"}, {"frequency_cm-1": 143, "symmetry": "B3g", "relative_intensity": null, "raman_active": true, "kinetic_energy": "La 51%, F 47%"}, {"frequency_cm-1": 145, "symmetry": "Au", "relative_intensity": null, "raman_active": false, "kinetic_energy": "F 65%, La 35%"}, {"frequency_cm-1": 152, "symmetry": "B1u (∥ c)", "relative_intensity": 2, "raman_active": false, "kinetic_energy": "F 56%, La 43%"}, {"frequency_cm-1": 159, "symmetry": "B3u (∥ a)", "relative_intensity": 16, "raman_active": false, "kinetic_energy": "La 61%, F 38%"}, {"frequency_cm-1": 160, "symmetry": "B2g", "relative_intensity": null, "raman_active": true, "kinetic_energy": "La 71%, F 29%"}, {"frequency_cm-1": 162, "symmetry": "Ag", "relative_intensity": null, "raman_active": true, "kinetic_energy": "La 50%, F 48%"}, {"frequency_cm-1": 164, "symmetry": "B1g", "relative_intensity": null, "raman_active": true, "kinetic_energy": "La 80%, F 19%"}, {"frequency_cm-1": 173, "symmetry": "B2u (∥ b)", "relative_intensity": 1, "raman_active": false, "kinetic_energy": "F 63%, La 37%"}, {"frequency_cm-1": 174, "symmetry": "B3g", "relative_intensity": null, "raman_active": true, "kinetic_energy": "F 64%, La 34%"}, {"frequency_cm-1": 177, "symmetry": "Au", "relative_intensity": null, "raman_active": false, "kinetic_energy": "F 61%, La 38%"}, {"frequency_cm-1": 180, "symmetry": "Au", "relative_intensity": null, "raman_active": false, "kinetic_energy": "La 68%, F 31%"}, {"frequency_cm-1": 184, "symmetry": "B3u (∥ a)", "relative_intensity": 10, "raman_active": false, "kinetic_energy": "F 95%"}, {"frequency_cm-1": 186, "symmetry": "Ag", "relative_intensity": null, "raman_active": true, "kinetic_energy": "F 84%"}, {"frequency_cm-1": 187, "symmetry": "B3g", "relative_intensity": null, "raman_active": true, "kinetic_energy": "F 50%, La 49%"}, {"frequency_cm-1": 188, "symmetry": "B1g", "relative_intensity": null, "raman_active": true, "kinetic_energy": "F 61%, La 35%"}, {"frequency_cm-1": 192, "symmetry": "B2g", "relative_intensity": null, "raman_active": true, "kinetic_energy": "F 61%, La 36%"}, {"frequency_cm-1": 197, "symmetry": "B2u (∥ b)", "relative_intensity": 77, "raman_active": false, "kinetic_energy": "La 57%, F 42%"}, {"frequency_cm-1": 200, "symmetry": "B1u (∥ c)", "relative_intensity": 75, "raman_active": false, "kinetic_energy": "F 76%, La 20%"}, {"frequency_cm-1": 201, "symmetry": "Ag", "relative_intensity": null, "raman_active": true, "kinetic_energy": "La 85%"}, {"frequency_cm-1": 202, "symmetry": "B2g", "relative_intensity": null, "raman_active": true, "kinetic_energy": "F 77%, La 20%"}, {"frequency_cm-1": 204, "symmetry": "B1u (∥ c)", "relative_intensity": 33, "raman_active": false, "kinetic_energy": "La 89%"}, {"frequency_cm-1": 208, "symmetry": "B2u (∥ b)", "relative_intensity": 16, "raman_active": false, "kinetic_energy": "F 82%, La 15%", "motion": "stretches La–F"}, {"frequency_cm-1": 210, "symmetry": "B3u (∥ a)", "relative_intensity": 20, "raman_active": false, "kinetic_energy": "F 81%, La 17%", "motion": "stretches La–F"}, {"frequency_cm-1": 219, "symmetry": "B3g", "relative_intensity": null, "raman_active": true, "kinetic_energy": "F 59%, La 37%"}, {"frequency_cm-1": 220, "symmetry": "B2u (∥ b)", "relative_intensity": 14, "raman_active": false, "kinetic_energy": "La 68%, F 31%"}, {"frequency_cm-1": 221, "symmetry": "B2g", "relative_intensity": null, "raman_active": true, "kinetic_energy": "La 56%, F 43%", "motion": "stretches La–F"}, {"frequency_cm-1": 222, "symmetry": "B3u (∥ a)", "relative_intensity": 48, "raman_active": false, "kinetic_energy": "La 77%, F 23%"}, {"frequency_cm-1": 225, "symmetry": "Ag", "relative_intensity": null, "raman_active": true, "kinetic_energy": "F 84%", "motion": "stretches La–F"}, {"frequency_cm-1": 235, "symmetry": "B1g", "relative_intensity": null, "raman_active": true, "kinetic_energy": "La 59%, F 36%"}, {"frequency_cm-1": 239, "symmetry": "B1g", "relative_intensity": null, "raman_active": true, "kinetic_energy": "F 91%", "motion": "stretches La–F"}, {"frequency_cm-1": 240, "symmetry": "B1u (∥ c)", "relative_intensity": 6, "raman_active": false, "kinetic_energy": "F 95%", "motion": "stretches La–F"}, {"frequency_cm-1": 241, "symmetry": "B3u (∥ a)", "relative_intensity": 26, "raman_active": false, "kinetic_energy": "F 80%", "motion": "stretches La–F"}, {"frequency_cm-1": 245, "symmetry": "B3g", "relative_intensity": null, "raman_active": true, "kinetic_energy": "F 78%, O 21%", "motion": "stretches La–F"}, {"frequency_cm-1": 246, "symmetry": "B2g", "relative_intensity": null, "raman_active": true, "kinetic_energy": "F 93%", "motion": "stretches La–F"}, {"frequency_cm-1": 247, "symmetry": "Au", "relative_intensity": null, "raman_active": false, "kinetic_energy": "F 74%, O 24%", "motion": "stretches La–F"}, {"frequency_cm-1": 247, "symmetry": "Ag", "relative_intensity": null, "raman_active": true, "kinetic_energy": "F 90%", "motion": "stretches La–F"}, {"frequency_cm-1": 260, "symmetry": "B2g", "relative_intensity": null, "raman_active": true, "kinetic_energy": "F 94%", "motion": "stretches La–F"}, {"frequency_cm-1": 262, "symmetry": "B1g", "relative_intensity": null, "raman_active": true, "kinetic_energy": "F 71%, O 24%", "motion": "stretches La–F"}, {"frequency_cm-1": 262, "symmetry": "B3g", "relative_intensity": null, "raman_active": true, "kinetic_energy": "F 89%", "motion": "stretches La–F"}, {"frequency_cm-1": 268, "symmetry": "B1u (∥ c)", "relative_intensity": 18, "raman_active": false, "kinetic_energy": "F 90%", "motion": "stretches La–F"}, {"frequency_cm-1": 269, "symmetry": "Ag", "relative_intensity": null, "raman_active": true, "kinetic_energy": "O 50%, F 49%", "motion": "stretches La–F and La–O"}, {"frequency_cm-1": 269, "symmetry": "Au", "relative_intensity": null, "raman_active": false, "kinetic_energy": "F 86%", "motion": "stretches La–F"}, {"frequency_cm-1": 270, "symmetry": "B2u (∥ b)", "relative_intensity": 33, "raman_active": false, "kinetic_energy": "O 74%, F 20%", "motion": "stretches La–O"}, {"frequency_cm-1": 271, "symmetry": "B3u (∥ a)", "relative_intensity": 92, "raman_active": false, "kinetic_energy": "O 64%, F 31%", "motion": "stretches La–O"}, {"frequency_cm-1": 276, "symmetry": "B2u (∥ b)", "relative_intensity": 71, "raman_active": false, "kinetic_energy": "F 71%, La 16%", "motion": "stretches La–F"}, {"frequency_cm-1": 277, "symmetry": "B1g", "relative_intensity": null, "raman_active": true, "kinetic_energy": "O 50%, F 45%", "motion": "stretches La–O and La–F"}, {"frequency_cm-1": 280, "symmetry": "Ag", "relative_intensity": null, "raman_active": true, "kinetic_energy": "F 60%, O 31%", "motion": "stretches La–F"}, {"frequency_cm-1": 280, "symmetry": "B2g", "relative_intensity": null, "raman_active": true, "kinetic_energy": "F 81%", "motion": "stretches La–F"}, {"frequency_cm-1": 284, "symmetry": "B1u (∥ c)", "relative_intensity": 100, "raman_active": false, "kinetic_energy": "F 87%", "motion": "stretches La–F"}, {"frequency_cm-1": 288, "symmetry": "B2u (∥ b)", "relative_intensity": 62, "raman_active": false, "kinetic_energy": "F 73%, O 23%", "motion": "stretches La–F"}, {"frequency_cm-1": 292, "symmetry": "B3u (∥ a)", "relative_intensity": 69, "raman_active": false, "kinetic_energy": "F 66%, O 30%", "motion": "stretches La–F"}, {"frequency_cm-1": 295, "symmetry": "Au", "relative_intensity": null, "raman_active": false, "kinetic_energy": "F 76%, O 23%", "motion": "stretches La–F"}, {"frequency_cm-1": 300, "symmetry": "B3g", "relative_intensity": null, "raman_active": true, "kinetic_energy": "O 51%, F 48%", "motion": "stretches La–O and La–F"}, {"frequency_cm-1": 300, "symmetry": "B1u (∥ c)", "relative_intensity": 2, "raman_active": false, "kinetic_energy": "F 89%", "motion": "stretches La–F"}, {"frequency_cm-1": 305, "symmetry": "Au", "relative_intensity": null, "raman_active": false, "kinetic_energy": "F 61%, O 33%", "motion": "stretches La–F"}, {"frequency_cm-1": 311, "symmetry": "B1g", "relative_intensity": null, "raman_active": true, "kinetic_energy": "O 61%, F 38%", "motion": "stretches La–O"}, {"frequency_cm-1": 311, "symmetry": "B3g", "relative_intensity": null, "raman_active": true, "kinetic_energy": "F 72%, O 21%", "motion": "stretches La–F"}, {"frequency_cm-1": 313, "symmetry": "B2u (∥ b)", "relative_intensity": 4, "raman_active": false, "kinetic_energy": "O 80%, F 18%", "motion": "stretches La–O"}, {"frequency_cm-1": 314, "symmetry": "Ag", "relative_intensity": null, "raman_active": true, "kinetic_energy": "F 58%, O 41%", "motion": "stretches La–F and La–O"}, {"frequency_cm-1": 315, "symmetry": "B2g", "relative_intensity": null, "raman_active": true, "kinetic_energy": "F 87%", "motion": "stretches La–F"}, {"frequency_cm-1": 321, "symmetry": "B3u (∥ a)", "relative_intensity": 86, "raman_active": false, "kinetic_energy": "O 55%, F 43%", "motion": "stretches La–O and La–F"}, {"frequency_cm-1": 322, "symmetry": "B1g", "relative_intensity": null, "raman_active": true, "kinetic_energy": "F 66%, O 29%", "motion": "stretches La–F"}, {"frequency_cm-1": 327, "symmetry": "Au", "relative_intensity": null, "raman_active": false, "kinetic_energy": "O 59%, F 41%", "motion": "stretches La–O and La–F"}, {"frequency_cm-1": 330, "symmetry": "Ag", "relative_intensity": null, "raman_active": true, "kinetic_energy": "F 62%, O 33%", "motion": "stretches La–F"}, {"frequency_cm-1": 331, "symmetry": "B1u (∥ c)", "relative_intensity": 85, "raman_active": false, "kinetic_energy": "F 81%, O 16%", "motion": "stretches La–F"}, {"frequency_cm-1": 336, "symmetry": "B2g", "relative_intensity": null, "raman_active": true, "kinetic_energy": "F 85%", "motion": "stretches La–F"}, {"frequency_cm-1": 338, "symmetry": "B3g", "relative_intensity": null, "raman_active": true, "kinetic_energy": "F 55%, O 43%", "motion": "stretches La–F and La–O"}, {"frequency_cm-1": 360, "symmetry": "B2u (∥ b)", "relative_intensity": 0, "raman_active": false, "kinetic_energy": "F 62%, O 37%", "motion": "stretches La–F"}, {"frequency_cm-1": 362, "symmetry": "B3u (∥ a)", "relative_intensity": 35, "raman_active": false, "kinetic_energy": "F 58%, O 40%", "motion": "stretches La–F"}, {"frequency_cm-1": 363, "symmetry": "B1g", "relative_intensity": null, "raman_active": true, "kinetic_energy": "F 66%, O 32%", "motion": "stretches La–F"}, {"frequency_cm-1": 364, "symmetry": "Ag", "relative_intensity": null, "raman_active": true, "kinetic_energy": "F 62%, O 35%", "motion": "stretches La–F"}, {"frequency_cm-1": 378, "symmetry": "B1u (∥ c)", "relative_intensity": 0, "raman_active": false, "kinetic_energy": "O 85%", "motion": "stretches La–O"}, {"frequency_cm-1": 379, "symmetry": "B2g", "relative_intensity": null, "raman_active": true, "kinetic_energy": "O 86%", "motion": "stretches La–O"}, {"frequency_cm-1": 393, "symmetry": "Au", "relative_intensity": null, "raman_active": false, "kinetic_energy": "O 64%, F 36%", "motion": "stretches La–O and La–F"}, {"frequency_cm-1": 394, "symmetry": "B3g", "relative_intensity": null, "raman_active": true, "kinetic_energy": "O 65%, F 35%", "motion": "stretches La–O and La–F"}, {"frequency_cm-1": 407, "symmetry": "B3u (∥ a)", "relative_intensity": 0, "raman_active": false, "kinetic_energy": "F 87%", "motion": "stretches La–F"}, {"frequency_cm-1": 463, "symmetry": "B2u (∥ b)", "relative_intensity": 43, "raman_active": false, "kinetic_energy": "O 59%, F 35%", "motion": "stretches La–O"}, {"frequency_cm-1": 472, "symmetry": "B1u (∥ c)", "relative_intensity": 11, "raman_active": false, "kinetic_energy": "O 70%, F 30%", "motion": "stretches La–O"}, {"frequency_cm-1": 473, "symmetry": "B2g", "relative_intensity": null, "raman_active": true, "kinetic_energy": "O 70%, F 29%", "motion": "stretches La–O"}, {"frequency_cm-1": 497, "symmetry": "Au", "relative_intensity": null, "raman_active": false, "kinetic_energy": "O 81%, F 19%", "motion": "stretches La–O"}, {"frequency_cm-1": 501, "symmetry": "B3g", "relative_intensity": null, "raman_active": true, "kinetic_energy": "O 78%, F 22%", "motion": "stretches La–O"}, {"frequency_cm-1": 517, "symmetry": "B1u (∥ c)", "relative_intensity": 6, "raman_active": false, "kinetic_energy": "O 91%", "motion": "stretches La–O"}, {"frequency_cm-1": 519, "symmetry": "B2g", "relative_intensity": null, "raman_active": true, "kinetic_energy": "O 88%", "motion": "stretches La–O"}, {"frequency_cm-1": 524, "symmetry": "Ag", "relative_intensity": null, "raman_active": true, "kinetic_energy": "O 88%", "motion": "stretches La–O"}, {"frequency_cm-1": 524, "symmetry": "B3u (∥ a)", "relative_intensity": 9, "raman_active": false, "kinetic_energy": "O 88%", "motion": "stretches La–O"}, {"frequency_cm-1": 526, "symmetry": "B1g", "relative_intensity": null, "raman_active": true, "kinetic_energy": "O 78%", "motion": "stretches La–O"}]}, "ground_state": {"method": "r²SCAN", "program": "dft", "energy_above_hull_meV_per_atom": 18, "magnetic_order": "none"}, "notes_on_the_results": {"notes": ["The second strongest line, at 271 cm⁻¹, is 92% as strong as the strongest, so a small error could make them change places.", "The Born charges, as means over directions and each element's atoms, are 3.99 for La, −2.44 for O and −1.42 for F. A line's dipole needn't follow from the mean Born charges, since their principal values run from −3.07 to −1.93 for O and from −2.17 to −0.76 for F.", "The lowest vibration at Γ, at 10i cm⁻¹, is too near zero to tell whether the crystal would distort."]}, "run_times": {"this_property": ["r²SCAN DFPT Γ-point phonons, permittivity and Born charges with their ground state (40 atoms, 18 k-points, further k-points of its own for the field's response): 3.7 min on 16 vCPUs (Intel Xeon)."]}}